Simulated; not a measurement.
{"series": "Adsorption of NH3 on amorphous Al₂O₃, beyond DFT", "what_changes": "how the surface is ended", "about": "These values are gathered from the members' own records, and the series may have further members that aren't given here. A pair of members is compared in the methods that have both. The methods disagree on it if two put it in opposite orders, each by more than any stated margin, and it's otherwise too close to tell if one is within that margin. Signs are counted likewise. A percentage is null where the mean size is within the margin. Agreement between methods doesn't show that they're right.", "quantities": [{"quantity": "adsorption energy, in eV", "methods_and_checks": ["Plane-wave PAW DFT, with one adsorbate in a periodic slab's cell. A learned potential proposed the poses, r²SCAN+rVV10 relaxed the best, and the other functionals took its lowest structure, which they relaxed again on metals and left as it was elsewhere, so another form may be lower in them. Each value is for the lowest structure found in which the adsorbate stays whole, counted from the clean slab and the free adsorbate, and is negative for binding. A member that reacted in every start, or in effect in its lowest structure, is missing. Reactions weren't searched for and no barrier was calculated, so a member with no remark on a lower product may be only metastable too. Members can also differ in their cell, as each one's coverage shows, and unlike surfaces in their slab's thickness and in how fully they're ended. The methods beyond DFT are single points on r²SCAN+rVV10's structures. The RPA takes the whole slab and PBEsol's orbitals, and rSE adds renormalised single excitations. A CCSD(T)-corrected value is RPA+rSE's on the slab, or failing that r²SCAN+rVV10's, plus CCSD(T)'s difference from it on a capped cluster."], "members": [{"member": "amorphous Al₂O₃ with 7.2 F per nm²", "note": "0.9 per nm²; N bonded to the surface's Al at 2.00 Å, with 1 Al–F bond of the slab opened; counted from a metastable form of the clean slab; in r²SCAN+rVV10 its class is unchecked against measurements; in RPA+rSE its class is unchecked against measurements", "RPA+rSE": -1.71, "RPA": -1.64, "r²SCAN+rVV10": -1.74, "rev-vdW-DF2": -1.66, "RPBE-D3": -1.65, "HSE06-D3": -1.72, "ωB97M-V": -1.72}, {"member": "amorphous Al₂O₃ with 7.2 OH per nm²", "note": "0.9 per nm²; N bonded to the surface's Al at 2.04 Å; counted from a metastable form of the clean slab; in r²SCAN+rVV10 its class is unchecked against measurements; in RPA+rSE its class is unchecked against measurements", "RPA+rSE": -1.21, "RPA": -1.11, "r²SCAN+rVV10": -1.23, "rev-vdW-DF2": -1.14, "RPBE-D3": -1.1, "HSE06-D3": -1.18, "ωB97M-V": -1.22}], "agreement": {"margin": 0.05, "all methods": {"on_each_member's_sign": {"agree": 2, "disagree": 0}, "on_each_pair's_order": {"agree": 1, "disagree": 0}}, "RPA against RPA+rSE": {"on_each_member's_sign": {"agree": 2, "disagree": 0}, "on_each_pair's_order": {"agree": 1, "disagree": 0}, "mean_difference": 0.085, "mean_absolute_difference_as_percent_of_the_mean_size": 5.8, "mean_absolute_difference_in_changes_between_members_as_percent_of_their_mean_size": 6.0}, "r²SCAN+rVV10 against RPA+rSE": {"on_each_member's_sign": {"agree": 2, "disagree": 0}, "on_each_pair's_order": {"agree": 1, "disagree": 0}, "mean_difference": -0.025, "mean_absolute_difference_as_percent_of_the_mean_size": 1.7, "mean_absolute_difference_in_changes_between_members_as_percent_of_their_mean_size": 2.0}, "rev-vdW-DF2 against RPA+rSE": {"on_each_member's_sign": {"agree": 2, "disagree": 0}, "on_each_pair's_order": {"agree": 1, "disagree": 0}, "mean_difference": 0.06, "mean_absolute_difference_as_percent_of_the_mean_size": 4.1, "mean_absolute_difference_in_changes_between_members_as_percent_of_their_mean_size": 4.0}, "RPBE-D3 against RPA+rSE": {"on_each_member's_sign": {"agree": 2, "disagree": 0}, "on_each_pair's_order": {"agree": 1, "disagree": 0}, "mean_difference": 0.085, "mean_absolute_difference_as_percent_of_the_mean_size": 5.8, "mean_absolute_difference_in_changes_between_members_as_percent_of_their_mean_size": 10.0}, "HSE06-D3 against RPA+rSE": {"on_each_member's_sign": {"agree": 2, "disagree": 0}, "on_each_pair's_order": {"agree": 1, "disagree": 0}, "mean_difference": 0.01, "mean_absolute_difference_as_percent_of_the_mean_size": 1.4, "mean_absolute_difference_in_changes_between_members_as_percent_of_their_mean_size": 8.0}, "ωB97M-V against RPA+rSE": {"on_each_member's_sign": {"agree": 2, "disagree": 0}, "on_each_pair's_order": {"agree": 1, "disagree": 0}, "mean_difference": -0.01, "mean_absolute_difference_as_percent_of_the_mean_size": 0.7, "mean_absolute_difference_in_changes_between_members_as_percent_of_their_mean_size": 0.0}}}]}